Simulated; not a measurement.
{"property": "segregation of a dopant, solute or vacancy to a planar fault", "host": "IrAl", "host_structure": "B2", "fault": "antiphase boundary on (1 1 0), with a shift of 1/2[1 -1 1]", "guest": "Zr on a site of Ir", "series": ["Guests on sites of Ir at the antiphase boundary on (1 1 0), with a shift of 1/2[1 -1 1] in B2 IrAl"], "definition": "A segregation energy is that of the cell with the guest at a site, less that with it at the reference, 11.7 Å from the fault's middle. A negative one means that the fault binds the guest. As the clean fault relaxed, its two sides moved 0.7 Å sideways from the ideal structure's.", "method": "r²SCAN, with plane waves and PAW, in a fixed periodic cell of 132 sites, in which the faults lie 23 Å apart and the guest 8.5 Å from its images. The learned potential PET-MAD, which knows no charge, relaxed 15 starts, with the guest or its neighbours pushed off each site. r²SCAN relaxed every atom, from each ideal site, keeping each start's symmetry. The plane waves faded out smoothly about a cutoff of 570 eV, with Gaussian smearing of 0.2 eV, and energies are taken to zero width. It was relaxed on 3×3×1 k-points, and its energy is on 9×8×2. The DFT code's search for lower electronic states ran on each final structure, on the coarser mesh, and included magnetic ones. PBEsol and RPBE repeated the main sites as single points on r²SCAN's structures, at 330 and 330 eV. The structures were scaled by 0.999 for PBEsol and 1.013 for RPBE, which brings the pure host to that functional's own volume. There is no spin–orbit coupling, and no vibration or temperature. Neighbours are listed out to 3.16 Å, or to 1.22 times the nearest one's distance if that is more. The ideal sites, and any forms of the potential's, were relaxed both from a moment of 2 μB on the guest and from none.", "known_errors": "These segregation energies haven't been checked against measurements. Wider or longer cells, or denser k-meshes, moved the energies of ten substitutional solutes in nonmagnetic elemental metals by 0.005 eV (5%) on average, and at most by 0.02. Larger cells weren't tried in compounds. A search with three times the starts and no symmetry changed one of 13 cases drawn at random, none of them an interstitial, by over 0.01 eV. That was Ni in TiN, by 0.06, which can leave its site in several directions. A metal's expansion is an estimate, corrected by the finer mesh's stress and a guessed stiffness, and can differ by 0.05 Å from its relaxed structure's.", "doubts": ["Some of these results are doubtful; see the notes after them."], "segregation_energy_on_the_site_nearest_the_fault's_middle_eV": {"r2SCAN": -1.661, "PBEsol": -1.596, "RPBE": -1.488}, "agreement": "The methods agree on the sign. They span 0.173, or 11% of their mean size.", "sites": [{"height_ang": 1.15, "segregation_energy_eV": {"r2SCAN": -1.661, "PBEsol": -1.596, "RPBE": -1.488}, "r2SCAN": {"without_the_guest": {"neighbours_ang": "2 Al at 2.535, 1 Al at 2.554, 2 Al at 2.563, 2 Al at 2.625, 1 Ir at 2.917, 4 Ir at 2.994, 1 Ir at 3.076", "bader_charge_e": -2.39}, "neighbours_ang": "2 Al at 2.721, 1 Al at 2.746, 2 Ir at 2.755, 2 Al at 2.802, 2 Al at 2.827, 1 Ir at 2.874, 1 Ir at 2.881, 1 Ir at 2.986, 1 Ir at 3.123", "move_off_the_site_ang": 0.25, "bader_charge_e": 1.3, "segregation_on_the_coarser_mesh_eV": -1.785}}, {"height_ang": 3.26, "segregation_energy_eV": {"r2SCAN": -0.603, "PBEsol": -0.578, "RPBE": -0.573}, "r2SCAN": {"without_the_guest": {"neighbours_ang": "2 Al at 2.547, 2 Al at 2.590, 2 Al at 2.597, 2 Al at 2.670, 1 Ir at 2.917, 1 Ir at 2.967, 3 Ir at 2.994, 1 Ir at 3.076", "bader_charge_e": -2.28}, "neighbours_ang": "1 Ir at 2.633, 2 Al at 2.740, 4 Al at 2.755, 2 Al at 2.810, 1 Ir at 2.834, 1 Ir at 2.933, 1 Ir at 2.949, 1 Ir at 3.104, 1 Ir at 3.112", "move_off_the_site_ang": 0.21, "bader_charge_e": 1.42, "segregation_on_the_coarser_mesh_eV": -0.723}}, {"height_ang": 5.36, "segregation_energy_eV": {"r2SCAN": -0.161}, "r2SCAN": {"without_the_guest": {"neighbours_ang": "2 Al at 2.567, 4 Al at 2.593, 2 Al at 2.641, 1 Ir at 2.967, 1 Ir at 2.980, 4 Ir at 2.994", "bader_charge_e": -2.27}, "neighbours_ang": "2 Al at 2.726, 2 Al at 2.731, 2 Al at 2.742, 1 Ir at 2.751, 2 Al at 2.792, 1 Ir at 2.825, 2 Ir at 2.944, 1 Ir at 3.088, 1 Ir at 3.096", "move_off_the_site_ang": 0.17, "bader_charge_e": 1.37, "segregation_on_the_coarser_mesh_eV": -0.264}}, {"height_ang": 9.58, "segregation_energy_eV": {"r2SCAN": 0.02}, "r2SCAN": {"without_the_guest": {"neighbours_ang": "4 Al at 2.590, 2 Al at 2.593, 2 Al at 2.604, 2 Ir at 2.986, 4 Ir at 2.993", "bader_charge_e": -2.31}, "neighbours_ang": "4 Al at 2.694, 2 Al at 2.713, 2 Al at 2.719, 2 Ir at 2.967, 1 Ir at 2.979, 1 Ir at 2.997, 1 Ir at 3.002, 1 Ir at 3.011", "move_off_the_site_ang": 0.01, "bader_charge_e": 1.02, "moment_muB": 0.75, "segregation_on_the_coarser_mesh_eV": 0.013}}, {"height_ang": 11.69, "role": "the reference", "stands_at_eV": 0.0, "r2SCAN": {"without_the_guest": {"neighbours_ang": "8 Al at 2.594, 2 Ir at 2.987, 4 Ir at 2.993", "bader_charge_e": -2.31}, "neighbours_ang": "4 Al at 2.690, 4 Al at 2.712, 2 Ir at 2.971, 2 Ir at 2.999, 2 Ir at 3.007", "move_off_the_site_ang": 0.0, "bader_charge_e": 0.97, "moment_muB": 0.81}}], "relaxation_volume_at_the_reference_from_the_cell's_pressure_r2SCAN_ang3": 10.1, "clean_fault_r2SCAN": {"energy_mJ_per_m2": 576, "expansion_along_the_normal_ang": 0.19, "volume_for_each_site_ang3": 13.52}, "perfect_crystal_r2SCAN": {"space_group": "Pm-3m (221)", "unstrained_cell_to_which_the_indices_refer": {"a_ang": 2.994, "b_ang": 2.994, "c_ang": 2.994, "alpha": 90.0, "beta": 90.0, "gamma": 90.0}, "bulk_modulus_at_fixed_shape_and_sites_GPa": 250}, "structures_r2SCAN": {"about": "The atoms are those nearest the guest, in Å from it, with z along the fault's normal.", "cell_ang": [[0.0, 8.467, 0.0], [-8.981, 0.0, 0.0], [-1.497, 0.723, 23.471]], "at_a_height_of_1.15_ang": ["Zr 0.000 0.000 0.000", "Al 1.660 -2.154 0.087", "Al -1.665 -2.151 0.089", "Al -0.011 1.416 -2.353", "Ir -1.498 -0.802 -2.169", "Ir 1.492 -0.810 -2.171", "Al 1.541 0.084 2.338", "Al -1.548 0.084 2.335", "Al -1.554 2.360 0.099", "Al 1.550 2.362 0.104", "Ir 2.862 0.163 0.208", "Ir -2.869 0.166 0.203", "Ir -0.003 -1.982 2.234", "Ir -0.003 2.155 2.260", "Al -0.008 -2.902 -2.113", "Al 2.967 1.306 -2.111", "Al -2.982 1.311 -2.112", "Ir -0.002 -4.052 0.183", "Ir 3.006 -2.048 2.313", "Ir -3.012 -2.048 2.313", "Al -0.006 -0.743 -4.271", "Ir 1.491 3.421 -2.243", "Ir -1.514 3.426 -2.243", "Ir 3.003 2.183 2.306", "Ir -3.008 2.183 2.305", "Ir -0.004 0.053 4.414", "Al 3.026 -2.945 -2.148", "Al -3.039 -2.942 -2.149"], "at_the_reference": ["Zr 0.000 0.000 0.000", "Al -1.551 -2.197 0.002", "Al 1.551 2.197 -0.002", "Al -1.552 2.198 -0.002", "Al 1.552 -2.198 0.002", "Al -1.551 -0.005 2.222", "Al 1.551 0.005 -2.222", "Al -1.553 0.005 -2.224", "Al 1.553 -0.005 2.224", "Ir 2.971 -0.001 0.001", "Ir -2.971 0.001 -0.001", "Ir -0.001 -2.113 -2.128", "Ir 0.001 2.113 2.128", "Ir -0.002 2.119 -2.134", "Ir 0.002 -2.119 2.134", "Ir 0.000 -4.234 0.000", "Ir -3.005 2.124 2.134", "Ir 3.005 -2.124 -2.134", "Ir 3.006 2.124 2.134", "Ir -3.006 -2.124 -2.134", "Ir -3.005 -2.131 2.135", "Ir 3.005 2.131 -2.135", "Ir -3.007 2.131 -2.135", "Ir 3.007 -2.131 2.135", "Ir 0.000 0.006 -4.262", "Ir 0.000 -0.006 4.262"]}, "notes_on_the_results": {"doubts": ["In PBEsol the largest moments at the main sites are 0, 0 and 0 μB, unlike r²SCAN's, so its energies are of another magnetic state."]}, "run_times": ["r²SCAN relaxation of the perfect crystal, in the DFT code (2 atoms): 17 s on 8 vCPUs (AMD EPYC).", "a search of a boundary's structures on the learned potential PET-MAD (22 atoms): 32 s on 16 vCPUs (AMD EPYC).", "r²SCAN relaxation of a fault, with single points of it and of the perfect crystal, in the DFT code (22 atoms): 722 s on 16 vCPUs (AMD EPYC).", "a search of a guest's sites and forms on the learned potential PET-MAD (132 atoms): 60 s on 16 vCPUs (AMD EPYC).", "r²SCAN runs of the wide cell without a guest, in the DFT code, 2 runs (132 atoms): 487 to 1,190 s each on 16 vCPUs (AMD EPYC 9755, Intel Xeon).", "r²SCAN relaxation and single point of a guest at one site, in the DFT code, 5 runs (132 atoms): 1,579 to 3,745 s each on 32 vCPUs (AMD EPYC, AMD EPYC 9755, Intel Xeon).", "r²SCAN relaxation and single point of a guest at one site, in the DFT code, 5 runs (132 atoms): 77 to 130 s each on one H100.", "PBEsol search for the perfect crystal's volume, in the DFT code (2 atoms): 5 s on 8 vCPUs (AMD EPYC).", "PBEsol single points on r²SCAN's structures, in the DFT code, 3 runs (132 atoms): 491 to 855 s each on 16 vCPUs (AMD EPYC, Intel Xeon).", "RPBE search for the perfect crystal's volume, in the DFT code (2 atoms): 6 s on 8 vCPUs (AMD EPYC).", "RPBE single points on r²SCAN's structures, in the DFT code, 3 runs (132 atoms): 611 to 1,187 s each on 16 vCPUs (AMD EPYC, Intel Xeon)."]}